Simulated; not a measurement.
{"formula": "Tl2ZrSi3O9", "space_group": "P6_3/m", "property": "orbital make-up of the electronic states", "method": {"name": "r²SCAN, with Löwdin's projections of the states", "program": "our DFT code", "known_error": "In our tests on 61 crystals, our DFT code and VASP agreed within 0.05 eV on a centre and 1 point on a share nine times in ten, but another choice of orbitals often changes a share by 10 to 60% of itself, and typically moves a centre by 0.1 eV, or by 0.3 for an early metal's d and 0.7 for a metal's p."}, "notes": ["Our DFT code projects the states on free atoms' orbitals, made orthogonal by Löwdin's method, and our own script averages over energy, so counts and shares are approximate.", "A shell's centre is the mean energy of the middle 80% of its filled states, over all its element's atoms, and its marks are the means around their 10% and 90% points. Its count includes its share of the bonds, so a formally empty shell has one too.", "What a shell has below the lowest energy that is counted, as in the 2s bands of N, O and F, is left out, so its count can be short.", "Energies are from the valence-band top, and states are counted down to −12 eV, or −17 for Tl 6s. A shell may have gaps between its marks, so its centre is a mean and needn't be a level. Weight in a distant band can pull a mark far out, and the centre too.", "The shares of the highest filled and the lowest empty state are means over any states that are degenerate with them. Those within 0.3 eV can differ, since a flatter band nearby can outweigh that state.", "The rest of the states lies in shells that aren't named, such as most elements' outer s, or in no orbital, as between the atoms. Most metals' empty p shells aren't projected on, so their neighbours' counts and shares take in part of that weight.", "These states are calculated without spin–orbit coupling, which would split Tl 6p.", "The remaining notes are on the crystal's structure and ground state.", "The gap in r²SCAN is typically 20 to 30% too narrow, by our tests.", "With spin–orbit coupling a gap in r²SCAN is usually too narrow, so it needn't be nearer the real one than the gap without."], "values": {"filled_shells": {"Tl 6s": {"electrons_per_atom": 1.9, "centre_eV": -2.64, "lower_mark_eV": -4.8, "upper_mark_eV": -0.5}, "Tl 6p": {"electrons_per_atom": 0.5, "centre_eV": -2.79, "lower_mark_eV": -4.6, "upper_mark_eV": -1.0}, "Zr 4d": {"electrons_per_atom": 1.7, "centre_eV": -3.49, "lower_mark_eV": -5.4, "upper_mark_eV": -1.3}, "Si 3p": {"electrons_per_atom": 0.9, "centre_eV": -4.59, "lower_mark_eV": -6.9, "upper_mark_eV": -2.0}, "O 2p": {"electrons_per_atom": 5.1, "centre_eV": -2.7, "lower_mark_eV": -6.0, "upper_mark_eV": -0.7}}, "shares_within_0.3_eV_of_the_valence_band_top_percent": {"O 2p": 77, "Tl 6s": 19, "Tl 6p": 1, "Zr 4d": 1, "the rest": 2}, "shares_within_0.3_eV_of_the_conduction_band_bottom_percent": {"Tl 6p": 81, "O 2p": 6, "Tl 6s": 1, "Si 3p": 1, "Zr 4d": 1, "the rest": 9}, "shares_of_the_highest_filled_state_percent": {"O 2p": 76, "Tl 6s": 22, "the rest": 1}, "shares_of_the_lowest_empty_state_percent": {"Tl 6p": 84, "Tl 6s": 3, "O 2p": 3, "Si 3p": 1, "the rest": 9}}, "structure": {"cell": {"a": 7.02, "c": 10.248}, "sites": [["Tl", "4f", "1/3", "2/3", 0.06], ["Zr", "2b", 0, 0, 0], ["Si", "6h", 0.388, 0.1306, 0.25], ["O", "6h", 0.4901, 0.3987, 0.25], ["O", "12i", 0.0252, 0.7703, 0.6175]], "relaxed_in": "r²SCAN", "starting_structure": "a guess, made by putting other elements into another crystal's structure, and relaxing or resizing it with learned potentials"}, "ground_state": {"method": "r²SCAN", "program": "our DFT code", "energy_above_hull_meV_per_atom": 0, "magnetic_order": "none"}, "run_times": {"this_property": ["Our DFT code, r²SCAN single point with density of states (30 atoms, 48 k-points, 486-point k-mesh for the density of states): 35 s on 16 vCPUs (Intel Xeon)."]}}